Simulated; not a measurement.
{"series": "Paramagnetic Co as an interstitial, at the charge 0, with S = 1/2", "what_changes": "the host or the site, and with them perhaps the atom that holds the spin", "about": "These values are gathered from the members' own records, and the series may have further members that aren't given here. A pair of members is compared in the methods that have both. The methods disagree on it if two put it in opposite orders, each by more than any stated margin, and it's otherwise too close to tell if one is within that margin. Signs are counted likewise. A percentage is null where the mean size is within the margin. Agreement between methods doesn't show that they're right.", "quantities": [{"quantity": "the isotropic hyperfine coupling of ⁵⁹Co, in MHz", "methods_and_checks": ["These are calculated by DFT in VASP, in HSE06, a dielectric-dependent PBE0, r²SCAN and PBEsol, all at HSE06's static structure, with no spin–orbit coupling. Even in the hybrids, a small isotropic part can be off by tens of per cent or more for that reason, as each record's tests on radicals show. Each cell has one k-point. For the same spin density a coupling goes as 1/S. Against measured couplings, HSE06's median error in size was 7% for nuclei other than transition-metal guests' own, which passed our check, and 39% for those, which missed it: d³ and d⁵ ions were too small, and the d⁷ and d⁸ ions of Co, Ni and Cu too large."], "members": [{"member": "Co_i(0) in 4H-SiC", "note": "never the lowest charge", "HSE06": -125.0, "DD-PBE0": -110.0, "PBEsol": -78.8}, {"member": "Co_i(0) in monoclinic HfO₂", "HSE06": -470.0, "DD-PBE0": -415.0, "PBEsol": 10.1}, {"member": "Co_i(0) in silicon", "note": "another state is lower; no value for PBEsol, whose state differs from HSE06's", "HSE06": 105.0, "DD-PBE0": 203.0}, {"member": "Co_i(0) in α-Al₂O₃", "note": "never the lowest charge", "HSE06": -521.0, "DD-PBE0": -616.0, "r²SCAN": -483.0, "PBEsol": -300.0}]}, {"quantity": "the net spin in the space that is nearer to the guest than to any other atom, in electrons", "methods_and_checks": ["These are calculated by DFT in VASP, in HSE06, a dielectric-dependent PBE0, r²SCAN and PBEsol, all at HSE06's static structure, with no spin–orbit coupling. Even in the hybrids, a small isotropic part can be off by tens of per cent or more for that reason, as each record's tests on radicals show. Each cell has one k-point. For the same spin density a coupling goes as 1/S. Against measured couplings, HSE06's median error in size was 7% for nuclei other than transition-metal guests' own, which passed our check, and 39% for those, which missed it: d³ and d⁵ ions were too small, and the d⁷ and d⁸ ions of Co, Ni and Cu too large."], "members": [{"member": "Co_i(0) in 4H-SiC", "note": "never the lowest charge", "HSE06": 0.872, "DD-PBE0": 0.777, "r²SCAN": 0.737, "PBEsol": 0.553}, {"member": "Co_i(0) in monoclinic HfO₂", "HSE06": 1.441, "DD-PBE0": 1.397, "r²SCAN": 1.274, "PBEsol": 1.058}, {"member": "Co_i(0) in silicon", "note": "another state is lower; no value for PBEsol, whose state differs from HSE06's", "HSE06": 1.196, "DD-PBE0": 1.101, "r²SCAN": 1.157}, {"member": "Co_i(0) in α-Al₂O₃", "note": "never the lowest charge", "HSE06": 1.116, "DD-PBE0": 1.163, "r²SCAN": 1.091, "PBEsol": 0.981}], "agreement": {"margin": 0.02, "all methods": {"on_each_member's_sign": {"agree": 4, "disagree": 0}, "on_each_pair's_order": {"agree": 5, "disagree": 1}}, "DD-PBE0 against HSE06": {"on_each_member's_sign": {"agree": 4, "disagree": 0}, "on_each_pair's_order": {"agree": 5, "disagree": 1}, "mean_difference": -0.0468, "mean_absolute_difference_as_percent_of_the_mean_size": 6.1, "mean_absolute_difference_in_changes_between_members_as_percent_of_their_mean_size": 26.7}, "r²SCAN against HSE06": {"on_each_member's_sign": {"agree": 4, "disagree": 0}, "on_each_pair's_order": {"agree": 6, "disagree": 0}, "mean_difference": -0.0915, "mean_absolute_difference_as_percent_of_the_mean_size": 7.9, "mean_absolute_difference_in_changes_between_members_as_percent_of_their_mean_size": 29.2}, "PBEsol against HSE06": {"on_each_member's_sign": {"agree": 3, "disagree": 0}, "on_each_pair's_order": {"agree": 3, "disagree": 0}, "mean_difference": -0.279, "mean_absolute_difference_as_percent_of_the_mean_size": 24.4, "mean_absolute_difference_in_changes_between_members_as_percent_of_their_mean_size": 43.6}}}]}